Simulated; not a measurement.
{"series": "F in silicides, at vacancies", "what_changes": "the host", "about": "These values are gathered from the members' own records, and the series may have further members that aren't given here. A pair of members is compared in the methods that have both. The methods disagree on it if two put it in opposite orders, each by more than any stated margin, and it's otherwise too close to tell if one is within that margin. Signs are counted likewise. A percentage is null where the mean size is within the margin. Agreement between methods doesn't show that they're right.", "quantities": [{"quantity": "the static solution energy from the guest's element, with the removed atom going to its own pure element, in eV", "methods_and_checks": ["The guest's element is taken as F₂ gas. Calculated in VASP, in an ideal crystal, at r²SCAN's structures, which began from learned potentials' searches. The other methods are single points. We found no sound measurement for this sort of guest and host, so these values are unchecked."], "members": [{"member": "C49 TiSi₂ (Si site)", "note": "Si has 2 kinds of site, and its lowest vacancy found is on the Wyckoff site 4c with or without the guest.", "r²SCAN": -1.34, "r²SCAN+rVV10": -1.33, "PBEsol": -0.77, "RPBE": -0.83}, {"member": "C49 TiSi₂ (Ti site)", "note": "That vacancy isn't a plain one: with the guest a host atom leaves its site.", "r²SCAN": 1.53, "r²SCAN+rVV10": 1.48, "PBEsol": 1.53, "RPBE": 1.57}, {"member": "TiSi (Si site)", "r²SCAN": -1.32, "r²SCAN+rVV10": -1.32, "PBEsol": -0.84, "RPBE": -0.85}, {"member": "TiSi (Ti site)", "r²SCAN": 1.41, "r²SCAN+rVV10": 1.42, "PBEsol": 1.57, "RPBE": 1.61}, {"member": "TiSi₂ (Si site)", "r²SCAN": -0.73, "r²SCAN+rVV10": -0.71, "PBEsol": -0.1, "RPBE": -0.21}, {"member": "TiSi₂ (Ti site)", "r²SCAN": 2.19, "r²SCAN+rVV10": 2.21, "PBEsol": 2.35, "RPBE": 2.36}, {"member": "Ti₅Si₃ (Si site)", "r²SCAN": -0.32, "r²SCAN+rVV10": -0.31, "PBEsol": 0.04, "RPBE": 0.06}, {"member": "Ti₅Si₃ (Ti site)", "note": "Ti has 2 kinds of site, and its lowest vacancy found is on the Wyckoff site 4d alone, and on the site 6g with the guest, so the binding energy includes that move. The guest is hardly bound, or repelled, at the places tried near that vacancy, and one further off may bind it more.", "r²SCAN": -1.28, "r²SCAN+rVV10": -1.27, "PBEsol": -0.86, "RPBE": -0.72}, {"member": "VSi₂ (Si site)", "r²SCAN": 0.51, "r²SCAN+rVV10": 0.52, "PBEsol": 0.9, "RPBE": 0.89}, {"member": "VSi₂ (V site)", "r²SCAN": 2.01, "r²SCAN+rVV10": 1.98, "PBEsol": 1.96, "RPBE": 2.16}, {"member": "CoSi (Co site)", "note": "Its own record lists a doubt.", "r²SCAN": 1.22, "r²SCAN+rVV10": 1.18, "PBEsol": 1.51, "RPBE": 1.56}, {"member": "CoSi (Si site)", "note": "Its own record lists a doubt.", "r²SCAN": 2.2, "r²SCAN+rVV10": 2.22, "PBEsol": 2.54, "RPBE": 2.31}, {"member": "CoSi₂ (Co site)", "r²SCAN": 0.12, "r²SCAN+rVV10": 0.07, "PBEsol": 0.55, "RPBE": 0.63}, {"member": "CoSi₂ (Si site)", "r²SCAN": 0.47, "r²SCAN+rVV10": 0.5, "PBEsol": 0.84, "RPBE": 0.62}, {"member": "NiSi (Ni site)", "r²SCAN": 0.78, "r²SCAN+rVV10": 0.75, "PBEsol": 0.91, "RPBE": 1.04}, {"member": "NiSi (Si site)", "r²SCAN": -0.21, "r²SCAN+rVV10": -0.18, "PBEsol": 0.52, "RPBE": 0.24}, {"member": "NiSi₂ (Ni site)", "note": "That vacancy isn't a plain one: with the guest a host atom takes another element's site.", "r²SCAN": 1.28, "r²SCAN+rVV10": 1.28, "PBEsol": 1.47, "RPBE": 1.36}, {"member": "NiSi₂ (Si site)", "r²SCAN": -1.25, "r²SCAN+rVV10": -1.24, "PBEsol": -0.65, "RPBE": -0.62}, {"member": "Ni₂Si (Ni site)", "note": "Ni has 2 kinds of site, and its lowest vacancy found is on the Wyckoff site 4c with or without the guest.", "r²SCAN": 0.28, "r²SCAN+rVV10": 0.26, "PBEsol": 0.51}, {"member": "Ni₂Si (Si site)", "r²SCAN": 1.05, "r²SCAN+rVV10": 1.05, "PBEsol": 1.5, "RPBE": 1.22}, {"member": "Ni₃Si (Ni site)", "note": "Its own record lists a doubt.", "r²SCAN": 1.04, "r²SCAN+rVV10": 1.05, "PBEsol": 1.32, "RPBE": 1.23}, {"member": "Ni₃Si (Si site)", "note": "Its own record lists a doubt.", "r²SCAN": 2.5, "r²SCAN+rVV10": 2.55, "PBEsol": 3.12, "RPBE": 2.6}, {"member": "ZrSi₂ (Si site)", "note": "Si has 2 kinds of site, and its lowest vacancy found is on the Wyckoff site 4c with or without the guest.", "r²SCAN": -1.98, "r²SCAN+rVV10": -1.99, "PBEsol": -1.26, "RPBE": -1.33}, {"member": "ZrSi₂ (Zr site)", "note": "That vacancy isn't a plain one: with the guest a host atom leaves its site.", "r²SCAN": 1.49, "r²SCAN+rVV10": 1.46, "PBEsol": 1.66, "RPBE": 1.71}, {"member": "MoSi₂ (Mo site)", "note": "Its own record lists a doubt.", "r²SCAN": 2.05, "r²SCAN+rVV10": 2.04, "PBEsol": 2.12, "RPBE": 2.26}, {"member": "MoSi₂ (Si site)", "note": "Its own record lists a doubt.", "r²SCAN+rVV10": 0.54, "PBEsol": 0.87, "RPBE": 0.85}, {"member": "Mo₃Si (Mo site)", "r²SCAN": 0.88, "r²SCAN+rVV10": 0.87, "PBEsol": 1.1, "RPBE": 1.22}, {"member": "Mo₃Si (Si site)", "r²SCAN": 2.51, "r²SCAN+rVV10": 2.53, "PBEsol": 2.85, "RPBE": 2.83}, {"member": "CsCl-type RuSi (Ru site)", "r²SCAN": 1.6, "r²SCAN+rVV10": 1.59, "PBEsol": 1.59, "RPBE": 1.81}, {"member": "CsCl-type RuSi (Si site)", "r²SCAN": -0.2, "r²SCAN+rVV10": -0.17, "PBEsol": 0.41, "RPBE": 0.34}, {"member": "Pd₂Si (Pd site)", "note": "Pd has 2 kinds of site, and its lowest vacancy found is on the Wyckoff site 3g with or without the guest.", "r²SCAN": -0.65, "r²SCAN+rVV10": -0.54, "PBEsol": 0.02, "RPBE": -0.29}, {"member": "Pd₂Si (Si site)", "note": "Si has 2 kinds of site, and its lowest vacancy found is on the Wyckoff site 2c with or without the guest. That vacancy isn't a plain one: with the guest a host atom leaves its site.", "r²SCAN": 0.31, "r²SCAN+rVV10": 0.47, "PBEsol": 1.41, "RPBE": 0.61}, {"member": "TaSi₂ (Si site)", "r²SCAN": 0.09, "r²SCAN+rVV10": 0.11, "PBEsol": 0.59, "RPBE": 0.54}, {"member": "TaSi₂ (Ta site)", "r²SCAN": 1.91, "r²SCAN+rVV10": 1.9, "PBEsol": 1.86, "RPBE": 2.01}, {"member": "WSi₂ (Si site)", "note": "Its own record lists a doubt.", "r²SCAN": 0.49, "r²SCAN+rVV10": 0.51, "PBEsol": 0.86, "RPBE": 0.82}, {"member": "WSi₂ (W site)", "note": "Its own record lists a doubt.", "r²SCAN": 1.48, "r²SCAN+rVV10": 1.47, "PBEsol": 1.59, "RPBE": 1.7}, {"member": "IrSi (Ir site)", "r²SCAN": -0.07, "r²SCAN+rVV10": -0.07, "PBEsol": 0.14, "RPBE": 0.28}, {"member": "IrSi (Si site)", "r²SCAN": 1.78, "r²SCAN+rVV10": 1.81, "PBEsol": 2.2, "RPBE": 2.05}]}, {"quantity": "the static binding energy of an interstitial guest to the vacancy, positive where they attract, in eV", "methods_and_checks": ["Calculated in VASP, in an ideal crystal, at r²SCAN's structures, which began from learned potentials' searches. The other methods are single points. We found no sound measurement for this sort of guest and host, so these values are unchecked."], "members": [{"member": "C49 TiSi₂ (Si site)", "note": "Si has 2 kinds of site, and its lowest vacancy found is on the Wyckoff site 4c with or without the guest.", "r²SCAN": 2.38, "r²SCAN+rVV10": 2.44, "PBEsol": 2.5, "RPBE": 2.27}, {"member": "C49 TiSi₂ (Ti site)", "note": "That vacancy isn't a plain one: with the guest a host atom leaves its site.", "r²SCAN": 1.75, "r²SCAN+rVV10": 1.82, "PBEsol": 1.99, "RPBE": 1.78}, {"member": "TiSi (Si site)", "r²SCAN": 3.58, "r²SCAN+rVV10": 3.61, "PBEsol": 3.42, "RPBE": 3.33}, {"member": "TiSi (Ti site)", "r²SCAN": 1.44, "r²SCAN+rVV10": 1.44, "PBEsol": 1.44, "RPBE": 1.42}, {"member": "TiSi₂ (Si site)", "r²SCAN": 3.02, "r²SCAN+rVV10": 3.09, "PBEsol": 3.13, "RPBE": 2.93}, {"member": "TiSi₂ (Ti site)", "r²SCAN": 1.81, "r²SCAN+rVV10": 1.83, "PBEsol": 1.91, "RPBE": 1.82}, {"member": "Ti₅Si₃ (Si site)", "r²SCAN": 0.16, "r²SCAN+rVV10": 0.14, "PBEsol": 0.19, "RPBE": 0.26}, {"member": "Ti₅Si₃ (Ti site)", "note": "Ti has 2 kinds of site, and its lowest vacancy found is on the Wyckoff site 4d alone, and on the site 6g with the guest, so the binding energy includes that move. The guest is hardly bound, or repelled, at the places tried near that vacancy, and one further off may bind it more.", "r²SCAN": -0.09, "r²SCAN+rVV10": -0.14, "PBEsol": -0.1, "RPBE": -0.04}, {"member": "VSi₂ (Si site)", "r²SCAN": 3.1, "r²SCAN+rVV10": 3.16, "PBEsol": 3.11, "RPBE": 2.95}, {"member": "VSi₂ (V site)", "r²SCAN": 2.68, "r²SCAN+rVV10": 2.71, "PBEsol": 2.74, "RPBE": 2.6}, {"member": "CoSi (Co site)", "note": "Its own record lists a doubt.", "PBEsol": 2.98, "RPBE": 2.76}, {"member": "CoSi (Si site)", "note": "Its own record lists a doubt.", "PBEsol": 3.46, "RPBE": 3.15}, {"member": "CoSi₂ (Co site)", "r²SCAN": 1.26, "r²SCAN+rVV10": 1.23, "PBEsol": 1.17, "RPBE": 1.16}, {"member": "CoSi₂ (Si site)", "r²SCAN": 1.14, "r²SCAN+rVV10": 1.15, "PBEsol": 1.17, "RPBE": 1.11}, {"member": "NiSi (Ni site)", "r²SCAN": 1.85, "r²SCAN+rVV10": 1.9, "PBEsol": 2.03, "RPBE": 1.74}, {"member": "NiSi (Si site)", "r²SCAN": 2.44, "r²SCAN+rVV10": 2.53, "PBEsol": 2.44, "RPBE": 2.16}, {"member": "NiSi₂ (Ni site)", "note": "That vacancy isn't a plain one: with the guest a host atom takes another element's site.", "r²SCAN": 0.92, "r²SCAN+rVV10": 0.78, "PBEsol": 0.38, "RPBE": 0.81}, {"member": "NiSi₂ (Si site)", "r²SCAN": 1.2, "r²SCAN+rVV10": 1.14, "PBEsol": 0.92, "RPBE": 1.26}, {"member": "Ni₂Si (Ni site)", "note": "Ni has 2 kinds of site, and its lowest vacancy found is on the Wyckoff site 4c with or without the guest.", "r²SCAN": 1.96, "r²SCAN+rVV10": 2.01, "PBEsol": 2.07, "RPBE": 1.9}, {"member": "Ni₂Si (Si site)", "r²SCAN": 2.08, "r²SCAN+rVV10": 2.17, "PBEsol": 2.18, "RPBE": 1.87}, {"member": "Ni₃Si (Ni site)", "note": "Its own record lists a doubt.", "r²SCAN": 2.26, "r²SCAN+rVV10": 2.33, "PBEsol": 2.36, "RPBE": 2.13}, {"member": "Ni₃Si (Si site)", "note": "Its own record lists a doubt.", "r²SCAN": 2.93, "r²SCAN+rVV10": 3.03, "PBEsol": 2.95, "RPBE": 2.68}, {"member": "ZrSi₂ (Si site)", "note": "Si has 2 kinds of site, and its lowest vacancy found is on the Wyckoff site 4c with or without the guest.", "r²SCAN": 1.9, "r²SCAN+rVV10": 1.96, "PBEsol": 2.09, "RPBE": 1.95}, {"member": "ZrSi₂ (Zr site)", "note": "That vacancy isn't a plain one: with the guest a host atom leaves its site.", "r²SCAN": 1.24, "r²SCAN+rVV10": 1.31, "PBEsol": 1.57, "RPBE": 1.37}, {"member": "MoSi₂ (Mo site)", "note": "Its own record lists a doubt.", "r²SCAN": 4.3, "r²SCAN+rVV10": 4.36, "PBEsol": 4.27, "RPBE": 4.12}, {"member": "MoSi₂ (Si site)", "note": "Its own record lists a doubt.", "r²SCAN": 4.18, "r²SCAN+rVV10": 4.28, "PBEsol": 4.25, "RPBE": 4.05}, {"member": "Mo₃Si (Mo site)", "r²SCAN": 3.32, "r²SCAN+rVV10": 3.39, "PBEsol": 3.4, "RPBE": 3.24}, {"member": "Mo₃Si (Si site)", "r²SCAN": 3.17, "r²SCAN+rVV10": 3.24, "PBEsol": 3.21, "RPBE": 3.07}, {"member": "CsCl-type RuSi (Ru site)", "r²SCAN": 2.7, "r²SCAN+rVV10": 2.81, "PBEsol": 3.09, "RPBE": 2.74}, {"member": "CsCl-type RuSi (Si site)", "r²SCAN": 2.73, "r²SCAN+rVV10": 2.89, "PBEsol": 3.11, "RPBE": 2.77}, {"member": "Pd₂Si (Pd site)", "note": "Pd has 2 kinds of site, and its lowest vacancy found is on the Wyckoff site 3g with or without the guest.", "r²SCAN": 0.9, "r²SCAN+rVV10": 0.97, "PBEsol": 1.02, "RPBE": 0.88}, {"member": "Pd₂Si (Si site)", "note": "Si has 2 kinds of site, and its lowest vacancy found is on the Wyckoff site 2c with or without the guest. That vacancy isn't a plain one: with the guest a host atom leaves its site.", "r²SCAN": 0.7, "r²SCAN+rVV10": 0.77, "PBEsol": 0.87, "RPBE": 0.62}, {"member": "TaSi₂ (Si site)", "r²SCAN": 2.76, "r²SCAN+rVV10": 2.81, "PBEsol": 2.77, "RPBE": 2.62}, {"member": "TaSi₂ (Ta site)", "r²SCAN": 2.37, "r²SCAN+rVV10": 2.4, "PBEsol": 2.47, "RPBE": 2.34}, {"member": "WSi₂ (Si site)", "note": "Its own record lists a doubt.", "r²SCAN": 4.25, "r²SCAN+rVV10": 4.36, "PBEsol": 4.3, "RPBE": 4.13}, {"member": "WSi₂ (W site)", "note": "Its own record lists a doubt.", "r²SCAN": 4.58, "r²SCAN+rVV10": 4.65, "PBEsol": 4.47, "RPBE": 4.34}, {"member": "IrSi (Ir site)", "r²SCAN": 2.39, "r²SCAN+rVV10": 2.45, "PBEsol": 2.38, "RPBE": 2.3}, {"member": "IrSi (Si site)", "r²SCAN": 2.2, "r²SCAN+rVV10": 2.29, "PBEsol": 2.14, "RPBE": 2.06}]}]}